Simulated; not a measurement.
{"property": "how strain changes a point defect's energies", "host": "polar Hf0.5Zr0.5O2 with its cations ordered", "formula": "HfZrO4", "defect": "Ga on a site of Hf paired with N on a site of O", "symbol": "Ga_Hf–N_O", "method": "Plane-wave PAW DFT, in a supercell of 144 sites with one k-point away from Γ, Gaussian smearing of 0.01 eV and no symmetry, at 0 K and without vibrations, dispersion or spin–orbit coupling. Each charge starts from its own lowest site, structure and spin, which a search of many sites, rebonded shapes and random moves had found in r²SCAN and HSE06, without strain and with an older build. HSE06 relaxed the atoms to 0.005 eV/Å without strain, and to 0.01 at each strain of the series. DD-r²SCAN and r²SCAN each moved the atoms again, without strain. Each method has its own lattice and elastic constants, and its cutoff's middle is 510 eV in HSE06, 570 eV in DD-r²SCAN and 570 eV in r²SCAN. DD-r²SCAN is a dielectric-dependent global hybrid on r²SCAN, whose 20.5% of exact exchange is the inverse of r²SCAN's optical permittivity. Each relaxed cell was searched for lower electronic states, with an open shell's net spin held. A strained one starts from the unstrained structure and magnetic order, so another form may come lower under strain. Dipoles come from the stress less the perfect supercell's, averaged over the defect's own symmetry. Charged formation energies have Kumagai and Oba's correction, with r²SCAN's static permittivity and its slope in the strain. Their dipoles take the band edge's own slope, in place of the program's estimated offset.", "known_error": "Against measurements, and as a share of their mean size, HSE06 missed the volumes of 12 dopants in Si, Ge, GaAs and diamond by 20% on average, the pressure shifts of 16 levels in Si, Ge, GaAs and InP by 19%, and the traceless dipoles of 6 defects in Si and diamond by 26%, with every clear sign right. Most of those levels' shifts are largely the band's own. No other host was checked, and so no oxide or nitride.", "definitions": "Strain and stress are positive in tension. The conventional cell's a lies along x and its b in the plane of x and y, and tensors are listed as xx, yy, zz, yz, xz and xy. The elastic dipole is minus the formation energy's slope in the strain, with the atoms' chemical potentials fixed. The relaxation volume is that energy's slope in the pressure, where 1 Å³ is 6.24 meV/GPa. It's the crystal's change of volume at a fixed number of sites. An atom's listed neighbours are only its nearest, and may leave out bonds that are over about a tenth longer. A charged defect's values depend on where its electrons go, and have the Fermi level tied to the valence band's top unless they name the conduction band. Where a strain splits either edge, dipoles and slopes take its mean, while the series takes the highest valence state and the lowest conduction one. Under biaxial strain the crystal is a film on the named plane with a free face, and under uniaxial stress a bar along the named direction with free sides, both by linear elasticity. The values hold only for the printed form and its copies under the host's symmetry. Any form on an unlike site or along an unlike bond wasn't strained, though it can lie close in energy and have slopes of the other sign.", "notes": ["By the search it can also take the charge -4, +3, +4 and +6, at which it wasn't strained.", "All the methods share a supercell and k-point that needn't have the host's symmetry. Where an unpaired electron has nearly equal orbitals to choose from, that can pick one or turn the dipole.", "At a biaxial strain of +2% in HSE06, the charge -2 may have changed its form, as an atom moved 0.41 Å."], "host_crystal": {"space_group": "Pc", "a_b_c_Å": {"HSE06": [5.256, 5.046, 5.072], "DD-r²SCAN": [5.242, 5.034, 5.059], "r²SCAN": [5.265, 5.051, 5.078]}, "β_in_HSE06_degrees": 90.2, "volume_per_atom_Å3": {"HSE06": 11.21, "DD-r²SCAN": 11.13, "r²SCAN": 11.25}, "bulk_modulus_GPa": {"HSE06": 215, "DD-r²SCAN": 227, "r²SCAN": 214}, "elastic_constants_in_HSE06_GPa": {"C11": 370, "C12": 141, "C13": 105, "C22": 415, "C23": 132, "C25": 3, "C33": 406, "C35": 3, "C44": 95, "C46": -2, "C55": 88, "C66": 130}, "band_gap_eV": {"HSE06": 5.63, "DD-r²SCAN": 6.36, "r²SCAN": 4.47}, "gap_under_pressure_meV_per_GPa": {"HSE06": 10.9, "DD-r²SCAN": 13.5, "r²SCAN": 13.0}, "dipole_to_add_per_unit_charge_for_the_conduction_band_in_HSE06_eV": [-0.3, 3.6, 4.3, 0.0, 0.6, 0.0]}, "states": [{"charge": 2, "net_spin_μB": 0, "structure_in_HSE06": {"point_group_within_0.1_Å": "1", "in_words": "One Ga has 4 O at 1.84 to 2.02 Å and 1 N at 1.96 Å, and lies 0.53 Å from a site of Hf, which in the perfect crystal has 7 neighbours at a mean 2.15 Å. One N lies between the sites, with 2 O at 1.42 to 1.44 Å and 1 Ga at 1.96 Å. A site of O, which in the perfect crystal has 4 neighbours at a mean 2.19 Å, is empty, with 1 Hf at 2.34 Å, 2 Zr at 2.37 to 2.45 Å and 1 Ga at 2.50 Å from its middle. The host's other largest moves are O by 0.43 Å and O by 0.30 Å.", "nearest_atoms_Å": ["Ga 0.43 0.56 -1.22", "N 0.51 -0.03 0.65", "O 0.91 1.12 1.38", "O 1.69 -0.85 0.70", "O -0.45 2.16 -1.48", "O 1.50 -0.90 -1.94", "O 2.13 1.50 -1.47", "O -1.16 -0.53 -1.84", "Hf -2.23 -1.99 -0.74", "Zr 0.23 -2.02 2.02", "O -3.31 -0.74 0.55", "Zr -2.58 0.59 1.98"]}, "Bader_charges_and_volumes_in_HSE06": "Ga +1.97 e and 7.7 Å³; N -0.23 e and 9.9 Å³; the perfect host's Hf +2.78 e and 9.7 Å³; the perfect host's O -1.38 e and 11.9 Å³; the perfect host's Zr +2.74 e and 9.8 Å³", "elastic_dipole_eV": {"HSE06": [7.5, -1.6, 6.6, 2.8, -1.6, -3.1], "DD-r²SCAN": [6.7, -2.2, 5.5, 2.8, -1.3, -3.3], "r²SCAN": [6.9, -1.1, 5.7, 2.7, -1.4, -3.1]}, "relaxation_volume_Å3": {"HSE06": 3.5, "DD-r²SCAN": 2.6, "r²SCAN": 3.1}, "relaxation_volume_with_the_Fermi_level_at_the_conduction_band_Å3": {"HSE06": 7.0, "DD-r²SCAN": 6.9, "r²SCAN": 7.3}, "slopes_of_the_formation_energy": {"meV_per_%_of_biaxial_strain": {"(0 0 1)": {"HSE06": -21, "DD-r²SCAN": -12, "r²SCAN": -24}}, "meV_per_%_of_strain_under_uniaxial_stress": {"[1 0 0]": {"HSE06": -69, "DD-r²SCAN": -63, "r²SCAN": -62}}}}, {"charge": 1, "net_spin_μB": 1, "structure_in_HSE06": {"point_group_within_0.04_Å": "1", "in_words": "One Ga has 4 O at 1.85 to 2.09 Å and 1 N at 1.92 Å, and lies 0.41 Å from a site of Hf, which in the perfect crystal has 7 neighbours at a mean 2.15 Å. One N lies between the sites, with 1 O at 1.37 Å and 1 Ga at 1.92 Å. A site of O, which in the perfect crystal has 3 neighbours at a mean 2.11 Å, is empty, with 1 Zr at 2.27 Å, 1 Hf at 2.32 Å and 1 Ga at 2.40 Å from its middle. The host's other largest moves are O by 0.33 Å. The largest moments, in μB, are 0.70 on N and 0.14 on O.", "nearest_atoms_Å": ["N 0.42 0.38 -0.40", "Ga 0.24 -1.18 0.71", "O 1.79 0.37 -0.45", "O -1.14 -1.92 1.69", "O 1.48 -2.28 1.74", "O 0.77 0.08 2.29", "O 1.29 -2.19 -0.78", "Zr 0.01 1.83 -2.21", "Hf -2.55 1.87 0.53"]}, "Bader_charges_and_volumes_in_HSE06": "Ga +1.97 e and 7.7 Å³; N -0.46 e and 11.9 Å³", "elastic_dipole_eV": {"HSE06": [3.3, 4.3, 6.6, 1.4, -2.2, 0.9], "DD-r²SCAN": [2.7, 4.1, 6.3, 1.1, -2.3, 1.0], "r²SCAN": [2.9, 4.6, 6.3, 1.2, -2.4, 1.0]}, "relaxation_volume_Å3": {"HSE06": 3.5, "DD-r²SCAN": 3.1, "r²SCAN": 3.4}, "relaxation_volume_with_the_Fermi_level_at_the_conduction_band_Å3": {"HSE06": 5.3, "DD-r²SCAN": 5.3, "r²SCAN": 5.5}, "slopes_of_the_formation_energy": {"meV_per_%_of_biaxial_strain": {"(0 0 1)": {"HSE06": -38, "DD-r²SCAN": -30, "r²SCAN": -37}}, "meV_per_%_of_strain_under_uniaxial_stress": {"[1 0 0]": {"HSE06": -10, "DD-r²SCAN": -3, "r²SCAN": -3}}}}, {"charge": -2, "net_spin_μB": 0, "structure_in_HSE06": {"point_group_within_0.1_Å": "1", "in_words": "One N has 1 Ga at 1.94 Å, 2 Zr at 2.13 to 2.22 Å and 1 Hf at 2.19 Å, and lies 0.15 Å from a site of O, which in the perfect crystal has 4 neighbours at a mean 2.19 Å. One Ga has 3 O at 1.93 to 2.06 Å and 1 N at 1.94 Å, and lies 0.37 Å from a site of Hf, which in the perfect crystal has 7 neighbours at a mean 2.15 Å.", "nearest_atoms_Å": ["Ga 0.66 0.56 -0.43", "N -0.65 -0.58 0.43", "O -0.21 1.99 -1.40", "O 1.25 1.39 1.22", "O 2.35 1.30 -1.37", "Zr 0.35 -1.93 1.73", "Hf -1.89 -1.96 -0.72", "Zr -2.21 0.31 1.74"]}, "Bader_charges_and_volumes_in_HSE06": "N -1.69 e and 13.1 Å³; Ga +1.94 e and 8.1 Å³", "elastic_dipole_eV": {"HSE06": [-0.9, 5.9, 7.0, 3.2, 2.9, -0.8], "DD-r²SCAN": [-0.8, 6.0, 7.3, 3.4, 2.9, -0.8], "r²SCAN": [-0.8, 5.7, 7.1, 3.0, 2.7, -0.6]}, "relaxation_volume_Å3": {"HSE06": 2.7, "DD-r²SCAN": 2.8, "r²SCAN": 2.9}, "relaxation_volume_with_the_Fermi_level_at_the_conduction_band_Å3": {"HSE06": -0.8, "DD-r²SCAN": -1.5, "r²SCAN": -1.3}, "slopes_of_the_formation_energy": {"meV_per_%_of_biaxial_strain": {"(0 0 1)": {"HSE06": -9, "DD-r²SCAN": -7, "r²SCAN": -6}}, "meV_per_%_of_strain_under_uniaxial_stress": {"[1 0 0]": {"HSE06": 37, "DD-r²SCAN": 39, "r²SCAN": 37}}}}], "levels": [{"transition": "(+2/+1)", "notes": ["These charges' lowest forms are different centres, on unlike sites, along unlike axes or with their parts exchanged. So this level and its shifts hold only if the defect can move from one to the other."], "above_the_valence_band_eV": {"HSE06": 2.02, "DD-r²SCAN": 2.16, "r²SCAN": 1.08}, "growth_of_its_distance_from_the_valence_band_meV_per_GPa": {"HSE06": 0, "DD-r²SCAN": 3, "r²SCAN": 2}, "growth_of_its_distance_from_the_conduction_band_meV_per_GPa": {"HSE06": 11, "DD-r²SCAN": 10, "r²SCAN": 11}}, {"transition": "(+1/-2)", "notes": ["These charges' lowest forms are different centres, on unlike sites, along unlike axes or with their parts exchanged. So this level and its shifts hold only if the defect can move from one to the other."], "above_the_valence_band_eV": {"HSE06": 2.37, "DD-r²SCAN": 2.71, "r²SCAN": 1.54}, "growth_of_its_distance_from_the_valence_band_meV_per_GPa": {"HSE06": -2, "DD-r²SCAN": -1, "r²SCAN": -1}, "growth_of_its_distance_from_the_conduction_band_meV_per_GPa": {"HSE06": 13, "DD-r²SCAN": 14, "r²SCAN": 14}}], "agreement_of_the_methods": "Each of the defect's volumes and slopes has 3 methods. Of the 14 that aren't close to zero, they agree on every sign, and their range is a median 12% of the largest size. They differ on the order of the charges' volumes.", "series_in_HSE06": {"hydrostatic_pressure": {"volume_change_%": [-1.5, 0.0, 1.5], "pressure_GPa": [3.38, 0.0, -3.06], "band_gap_eV": [5.668, 5.627, 5.598], "charge_+2": {"change_in_formation_energy_meV": [61, 0, -83], "the_same_at_the_conduction_band_meV": [144, 0, -140], "mean_distance_from_Ga_to_its_4_nearest_O_Å": [1.936, 1.946, 1.956], "mean_distance_from_N_to_its_2_nearest_O_Å": [1.424, 1.426, 1.428]}, "charge_+1": {"change_in_formation_energy_meV": [57, 0, -80], "the_same_at_the_conduction_band_meV": [99, 0, -108], "mean_distance_from_Ga_to_its_2_nearest_O_Å": [1.909, 1.9, 1.9], "mean_distance_from_N_to_its_1_nearest_O_Å": [1.366, 1.372, 1.374]}, "charge_-2": {"change_in_formation_energy_meV": [56, 0, -53], "mean_distance_from_N_to_its_1_nearest_Ga_Å": [1.935, 1.941, 1.946], "mean_distance_from_Ga_to_its_3_nearest_O_Å": [1.97, 1.975, 1.982]}, "(+2/+1)_between_different_centres_above_the_valence_band_eV": [2.016, 2.02, 2.023], "(+1/-2)_between_different_centres_above_the_valence_band_eV": [2.365, 2.365, 2.374]}, "biaxial_strain_on_(0 0 1)": {"strain_%": [-2.0, -1.0, 0.0, 1.0, 2.0], "stress_GPa": [-10.21, -4.89, 0.0, 4.36, 8.01], "volume_change_per_unit_strain": 1.42, "band_gap_eV": [5.648, 5.638, 5.627, 5.625, 5.643], "rise_of_the_valence_top_beyond_its_mean_slope_meV": [0, -1, 0, -4, -19], "charge_+2": {"change_in_formation_energy_meV": [4, 10, 0, -37, -104], "the_same_at_the_conduction_band_meV": [47, 32, 0, -40, -71], "mean_distance_from_Ga_to_its_4_nearest_O_Å": [1.921, 1.933, 1.946, 1.96, 1.973], "mean_distance_from_N_to_its_2_nearest_O_Å": [1.422, 1.424, 1.426, 1.429, 1.431]}, "charge_+1": {"change_in_formation_energy_meV": [12, 14, 0, -51, -126], "the_same_at_the_conduction_band_meV": [34, 25, 0, -53, -110], "mean_distance_from_Ga_to_its_2_nearest_O_Å": [1.901, 1.91, 1.9, 1.903, 1.909], "mean_distance_from_N_to_its_1_nearest_O_Å": [1.363, 1.365, 1.372, 1.375, 1.378]}, "charge_-2": {"change_in_formation_energy_meV": [-29, -0.0, 0, -17, -80], "mean_distance_from_N_to_its_1_nearest_Ga_Å": [1.925, 1.934, 1.941, 1.946, 1.948], "mean_distance_from_Ga_to_its_3_nearest_O_Å": [1.96, 1.968, 1.975, 1.985, 2.097]}, "(+2/+1)_between_different_centres_above_the_valence_band_eV": [2.028, 2.024, 2.02, 2.005, 1.997], "(+1/-2)_between_different_centres_above_the_valence_band_eV": [2.352, 2.361, 2.365, 2.377, 2.381]}, "uniaxial_stress_along_[1 0 0]": {"strain_%": [-1.0, 0.0, 1.0], "stress_GPa": [-3.24, 0.0, 2.98], "volume_change_per_unit_strain": 0.55, "band_gap_eV": [5.607, 5.627, 5.648], "charge_+2": {"change_in_formation_energy_meV": [60, 0, -73], "the_same_at_the_conduction_band_meV": [21, 0, -31], "mean_distance_from_Ga_to_its_4_nearest_O_Å": [1.941, 1.946, 1.952], "mean_distance_from_N_to_its_2_nearest_O_Å": [1.426, 1.426, 1.427]}, "charge_+1": {"change_in_formation_energy_meV": [0, 0, -14], "the_same_at_the_conduction_band_meV": [-20, 0, 7], "mean_distance_from_Ga_to_its_2_nearest_O_Å": [1.915, 1.9, 1.898], "mean_distance_from_N_to_its_1_nearest_O_Å": [1.366, 1.372, 1.373]}, "charge_-2": {"change_in_formation_energy_meV": [-41, 0, 32], "mean_distance_from_N_to_its_1_nearest_Ga_Å": [1.937, 1.941, 1.945], "mean_distance_from_Ga_to_its_3_nearest_O_Å": [1.969, 1.975, 1.984]}, "(+2/+1)_between_different_centres_above_the_valence_band_eV": [1.959, 2.02, 2.079], "(+1/-2)_between_different_centres_above_the_valence_band_eV": [2.352, 2.365, 2.381]}}, "run_times": ["HSE06 relaxation and search for lower states of the perfect supercell, in the DFT code (144 atoms): 38 s on one H100.", "HSE06 relaxation and search for lower states, in the DFT code, 3 runs (144 atoms): 39 to 42 s each on one H100.", "HSE06 relaxations and searches for lower states under strain of the perfect supercell, in the DFT code, 2 runs (144 atoms): 71 to 140 s each on one H200.", "HSE06 relaxations and searches for lower states under strain of the perfect supercell, in the DFT code (144 atoms): 72 s on one H100.", "HSE06 relaxations and searches for lower states under strain, in the DFT code, 3 runs (144 atoms): 259 to 271 s each on one H100.", "DD-r²SCAN relaxation and search for lower states of the perfect supercell, in the DFT code (144 atoms): 51 s on one H100.", "DD-r²SCAN relaxation and search for lower states, in the DFT code, 3 runs (144 atoms): 50 to 51 s each on one H100.", "r²SCAN relaxation and search for lower states of the perfect supercell, in the DFT code (144 atoms): 185 s on 8 vCPUs (AMD EPYC).", "r²SCAN relaxation and search for lower states, in the DFT code, 3 runs (144 atoms): 300 to 355 s each on 8 vCPUs (AMD EPYC 9755)."]}